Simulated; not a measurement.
{"material": "I-4 ZnAl₂Te₄(100) on I4/mmm Ba₂ZnN₂(001)", "family": "junctions of semiconductors and insulators", "design": {"substrate": "Ba2ZnN2", "film": "ZnAl2Te4", "fit": 1}, "method": "One abrupt interface between two stoichiometric slabs in vacuum, at 0 K, with the film strained to the substrate. Indices are on the axes of each space group's standard setting. Each crystal was relaxed beforehand in r²SCAN+rVV10 in VASP. The learned potential PET-MAD ranked its faces and endings, and with D3 chose the arrangement, and but for magnetic metals and some other magnets set the film's thinning and inner displacements and each slab's far face, which DFT holds as they are. r²SCAN+rVV10 in our DFT code (PAW, 480 eV, dipole correction) relaxed up to 6 Å on each side of the interface, and the same atoms of each slab alone, for up to three pairs of endings. The values are those of the pair with the highest work of separation less the cost of its two cuts, which is the potential's less what the bare slabs gain in DFT. Band edges are those of the unstrained bulk crystals in HSE06, plus any spin–orbit shift from r²SCAN in VASP, lined up by the atoms' potentials in each slab's middle, and followed to the interface along any field there.", "check_against_measurements": {"summary": "The valence offsets were compared with published measurements on 103 pairs, whatever face was measured, and the conduction offsets on 40, many of them derived from measured gaps. They were 0.91 and 0.93 eV off (root mean square). Half of the valence offsets were within 0.38 eV, but 19 missed by over 1 eV, and the worst by 3.9 eV. Sorted afterwards, those with a face that is said to be made neutral by a partly filled plane, or with a warning of a field, did no better than predicting no change, and those with a gap of over 6 eV were about 1.2 eV off. The work and the dipole are unchecked. About a fifth of the library was added after this comparison: most of its magnets, ordered alloys and semimetals, every crystal of over 24 atoms, and those with Pr, Nd or a noble gas.", "properties": {"valence offset": {"bar": "missed, with a mean error in a change of 0.92 eV, against a bar of 0.35 and 1.76 for predicting no change", "least_change_taken_as_resolved": "0.95 eV"}, "conduction offset": {"bar": "missed, with a mean error in a change of 0.70 eV, against a bar of 0.35 and 1.42 for predicting no change", "least_change_taken_as_resolved": "0.95 eV"}}}, "known_limit": "Our DFT code often warns that a k-mesh, which is shifted off Γ, lacks the crystal's symmetry. For 107 bulk crystals with that warning, the HSE06 gaps were within 0.1 eV of VASP's. Its effect on the slabs is untested.", "warnings": ["Nothing tests how far the two crystals would react in time, or whether this interface could be grown. Other faces, endings or oxygen contents can give very different values."], "caution": "Some of these results are doubtful; see the notes after them.", "substrate": {"formula": "Ba2ZnN2", "space_group": "I4/mmm", "lattice_lengths_A": [4.146, 4.146, 12.914], "face": "(001)", "cells_in_the_ending": 1, "outer_planes_before_relaxing": "BaN, Zn at 2.0 Å", "on_the_relaxed_bare_face": "each element's outermost atom lies at a depth of 0.0 Å for Ba, 0.3 Å for N and 2.1 Å for Zn", "hse06_gap_eV": 1.18, "r2scan_rvv10_gap_without_spin_orbit_coupling_eV": 0.67, "spin_orbit_coupling_included": true, "bare_ionisation_energy_eV": 1.68, "bare_electron_affinity_eV": 0.5}, "film": {"formula": "ZnAl2Te4", "space_group": "I-4", "lattice_lengths_A": [6.006, 6.006, 11.836], "face": "(100)", "cells_in_the_ending": 1, "outer_planes_before_relaxing": "Te₂, ZnAl₂ at 1.6 Å (the cut goes through a plane of Te₄, and leaves it partly filled, with Te₂)", "on_the_relaxed_bare_face": "each element's outermost atom lies at a depth of 0.0 Å for Te, 1.5 Å for Al and 2.0 Å for Zn", "note": "The lattice lengths are the unstrained crystal's, and the bare levels the strained film's.", "hse06_gap_eV": 2.2, "r2scan_rvv10_gap_without_spin_orbit_coupling_eV": 2.06, "spin_orbit_coupling_included": true, "bare_ionisation_energy_eV": 6.07, "bare_electron_affinity_eV": 3.88}, "fit": "1 cell of ZnAl₂Te₄(100) on 4 of Ba₂ZnN₂(001), with [010] along [1-10], in 68.7 Å² and 122 atoms; the film is strained by −0.9% and −2.4% in the plane and +1.7% along its normal", "values": {"valence_offset_eV": -1.19, "conduction_offset_eV": -0.18, "work_of_separation_J_per_m2": 0.47, "shortest_distance_across_A": 3.16, "interface_dipole_eV": 3.2, "alignment": "staggered (type II), with the lower conduction edge in ZnAl₂Te₄ and the higher valence edge in Ba₂ZnN₂"}, "standard_errors": {}, "definitions": {"valence_offset_eV": "The film's valence edge less the substrate's.", "conduction_offset_eV": "The film's conduction edge less the substrate's.", "work_of_separation_J_per_m2": "The energy to part the interface into two relaxed slabs, with the film still strained.", "shortest_distance_across_A": "The shortest distance between an atom of the substrate and one of the film.", "interface_dipole_eV": "How far joining raises the film's levels against the substrate's, from where a common vacuum level puts them."}, "search": ["the learned potential PET-MAD, with D3's dispersion, relaxed 32 placings, and has a work of separation of 0.53 J/m² for this one", "Ba₂ZnN₂ ends, before relaxing and in one cell of its face, in BaN, Zn at 2.0 Å", "ZnAl₂Te₄ ends, before relaxing and in one cell of its face, in Te₂, ZnAl₂ at 1.6 Å (the cut goes through a plane of Te₄, and leaves it partly filled, with Te₂)"], "other_endings": [], "bonding": "shortest distance across 3.16 Å (Te–N, the film's atom first); contacts within 1.17 times their covalent radii and 0.7 Å of both atoms' shortest: Te–Ba 7.3 per nm² at 3.73–3.85 Å", "structure": {"cell_A": [[4.146, 4.146, 0.0], [-8.292, 8.292, 0.0], [0.0, 0.0, 60.48]], "symbols": "Ba N Zn N Ba Ba N Zn N Ba Ba N Zn N Ba Ba N Zn N Ba Ba N Zn N Ba Ba N Zn N Ba Ba N Zn N Ba Ba N Zn N Ba Ba N Zn N Ba Ba N Zn N Ba Ba N Zn N Ba Ba N Zn N Ba Ba N Zn N Ba Ba N Zn N Ba Ba N Zn N Ba Ba N Zn N Ba Te Te Zn Al Al Te Te Te Te Zn Al Al Te Te Te Te Zn Al Al Te Te Te Te Zn Al Al Te Te Te Te Zn Al Al Te Te Te Te Zn Al Al Te Te", "substrate_atoms": 80, "positions_from_the_learned_potential_A": [[-4.14, 4.14, 7.75], [-2.06, 6.22, 8.14], [-2.07, 6.22, 9.95], [-2.08, 6.22, 11.76], [-0.0, 8.29, 11.91], [-2.07, 6.22, 14.34], [-0.0, 8.29, 14.52], [-4.15, 4.15, 16.34], [-4.15, 4.15, 18.17], [-2.07, 6.22, 18.35], [-4.15, 4.15, 20.8], [-2.07, 6.22, 20.98], [-2.07, 6.22, 22.8], [-2.07, 6.22, 24.63], [-0.0, 8.29, 24.81], [-2.07, 6.24, 27.27], [0.01, 8.16, 27.37], [-4.16, 4.33, 29.17], [-4.19, 4.86, 30.88], [-2.1, 6.41, 31.39], [-4.14, 8.29, 7.75], [-6.21, 6.22, 8.14], [-6.22, 6.22, 9.95], [-6.22, 6.22, 11.76], [-4.15, 8.29, 11.91], [-6.22, 6.22, 14.34], [-4.15, 8.29, 14.52], [-4.15, 8.29, 16.34], [-4.15, 8.29, 18.17], [-2.07, 10.36, 18.35], [-4.15, 8.29, 20.8], [-2.07, 10.36, 20.98], [-2.07, 10.36, 22.8], [-2.07, 10.36, 24.63], [-4.15, 8.29, 24.81], [-6.22, 6.24, 27.27], [-4.14, 8.14, 27.36], [-4.17, 8.5, 29.14], [-4.22, 9.08, 30.82], [-6.26, 6.44, 31.44], [-8.28, 8.29, 7.75], [-6.21, 10.36, 8.14], [-6.22, 10.36, 9.95], [2.07, 2.08, 11.76], [4.14, 4.14, 11.91], [2.07, 2.07, 14.34], [4.15, 4.15, 14.52], [0.0, 0.0, 16.34], [0.0, 0.0, 18.17], [2.07, 2.07, 18.35], [0.0, 0.0, 20.8], [2.07, 2.07, 20.98], [2.07, 2.07, 22.8], [2.07, 2.07, 24.63], [4.15, 4.15, 24.81], [2.07, 2.1, 27.27], [-4.14, 12.26, 27.32], [-0.04, 0.18, 29.1], [-0.1, 0.8, 30.77], [1.98, 2.25, 31.47], [0.01, 4.14, 7.75], [-2.06, 2.07, 8.14], [-2.07, 2.07, 9.95], [-2.08, 2.08, 11.76], [-0.0, 4.14, 11.91], [-2.07, 2.07, 14.34], [-0.0, 4.15, 14.52], [0.0, 4.15, 16.34], [0.0, 4.15, 18.17], [2.07, 6.22, 18.35], [0.0, 4.15, 20.8], [2.07, 6.22, 20.98], [-2.07, 2.07, 22.8], [-2.07, 2.07, 24.63], [-0.0, 4.15, 24.81], [-2.08, 2.1, 27.28], [0.0, 4.03, 27.37], [-0.01, 4.31, 29.17], [-0.05, 4.83, 30.9], [-2.12, 2.23, 31.47], [-0.04, 8.32, 52.73], [0.01, 3.95, 52.64], [-1.47, 8.15, 50.68], [1.45, 4.09, 50.6], [-2.16, 4.09, 51.2], [-6.21, 10.11, 49.57], [-6.24, 6.27, 49.53], [1.93, 6.26, 49.35], [-1.97, 6.01, 49.34], [-0.02, 1.97, 47.91], [-4.16, 6.14, 47.92], [-4.15, 10.28, 47.9], [-0.01, 8.08, 46.48], [-0.02, 4.2, 46.46], [-4.3, 8.19, 46.32], [-8.19, 8.2, 46.3], [-2.09, 8.21, 44.87], [2.06, 4.05, 44.87], [-2.09, 4.06, 44.86], [-6.23, 10.15, 43.42], [-6.24, 6.27, 43.4], [1.92, 6.12, 43.27], [-1.97, 6.13, 43.25], [-0.02, 1.99, 41.81], [-4.16, 6.13, 41.81], [-4.17, 10.28, 41.8], [-0.01, 8.08, 40.37], [-0.02, 4.2, 40.35], [-4.3, 8.19, 40.22], [-8.19, 8.2, 40.2], [-2.09, 8.17, 38.81], [2.05, 4.07, 38.8], [-2.09, 4.06, 38.78], [-6.1, 10.17, 37.35], [-2.19, 10.4, 37.34], [1.87, 6.13, 37.14], [-1.89, 6.1, 37.08], [0.02, 1.42, 36.1], [-4.17, 6.75, 36.14], [-4.17, 10.4, 35.55], [-4.07, 8.21, 34.04], [4.02, 4.16, 33.97]], "relaxed_positions_A": [[-4.14, 4.14, 7.75], [-2.06, 6.22, 8.14], [-2.07, 6.22, 9.95], [-2.08, 6.22, 11.76], [-0.0, 8.29, 11.91], [-2.07, 6.22, 14.34], [0.0, 8.29, 14.52], [-4.15, 4.15, 16.34], [-4.15, 4.15, 18.17], [-2.07, 6.22, 18.35], [-4.15, 4.15, 20.8], [-2.07, 6.22, 20.98], [-2.07, 6.22, 22.8], [-2.07, 6.22, 24.63], [0.0, 8.29, 24.81], [-2.07, 6.24, 27.29], [0.01, 8.21, 27.41], [-4.16, 4.28, 29.22], [-4.19, 4.67, 30.98], [-2.08, 6.33, 31.46], [-4.14, 8.29, 7.75], [-6.21, 6.22, 8.14], [-6.22, 6.22, 9.95], [-6.22, 6.22, 11.76], [-4.15, 8.29, 11.91], [-6.22, 6.22, 14.34], [-4.15, 8.29, 14.52], [-4.15, 8.29, 16.34], [-4.15, 8.29, 18.17], [-2.07, 10.36, 18.35], [-4.15, 8.29, 20.8], [-2.07, 10.36, 20.98], [-2.07, 10.36, 22.8], [-2.07, 10.36, 24.63], [-4.15, 8.29, 24.81], [-6.22, 6.24, 27.29], [-4.14, 8.17, 27.38], [-4.17, 8.43, 29.18], [-4.21, 8.95, 30.89], [-6.25, 6.35, 31.5], [-8.28, 8.29, 7.75], [-6.21, 10.36, 8.14], [-6.22, 10.36, 9.95], [2.07, 2.08, 11.76], [4.14, 4.14, 11.91], [2.07, 2.07, 14.34], [4.15, 4.15, 14.52], [0.0, 0.0, 16.34], [0.0, 0.0, 18.17], [2.07, 2.07, 18.35], [0.0, 0.0, 20.8], [2.07, 2.07, 20.98], [2.07, 2.07, 22.8], [2.07, 2.07, 24.63], [4.15, 4.15, 24.81], [2.06, 2.1, 27.29], [-4.14, 12.3, 27.34], [-0.03, 0.14, 29.14], [-0.1, 0.66, 30.84], [1.98, 2.2, 31.5], [0.01, 4.14, 7.75], [-2.06, 2.07, 8.14], [-2.07, 2.07, 9.95], [-2.08, 2.08, 11.76], [-0.0, 4.14, 11.91], [-2.07, 2.07, 14.34], [0.0, 4.15, 14.52], [0.0, 4.15, 16.34], [0.0, 4.15, 18.17], [2.07, 6.22, 18.35], [0.0, 4.15, 20.8], [2.07, 6.22, 20.98], [-2.07, 2.07, 22.8], [-2.07, 2.07, 24.63], [0.0, 4.15, 24.81], [-2.08, 2.1, 27.3], [0.0, 4.07, 27.42], [-0.02, 4.28, 29.24], [-0.06, 4.67, 31.0], [-2.12, 2.18, 31.5], [-0.04, 8.31, 52.73], [0.01, 3.94, 52.64], [-1.47, 8.13, 50.68], [1.45, 4.08, 50.6], [-2.15, 4.07, 51.2], [-6.21, 10.09, 49.57], [-6.24, 6.25, 49.53], [1.93, 6.24, 49.35], [-1.96, 5.99, 49.34], [-0.01, 1.96, 47.91], [-4.16, 6.12, 47.92], [-4.15, 10.26, 47.9], [-0.01, 8.06, 46.48], [-0.01, 4.18, 46.46], [-4.3, 8.18, 46.32], [-8.18, 8.18, 46.31], [-2.09, 8.19, 44.87], [2.06, 4.04, 44.87], [-2.09, 4.04, 44.86], [-6.22, 10.14, 43.43], [-6.23, 6.25, 43.4], [1.92, 6.1, 43.27], [-1.96, 6.11, 43.25], [-0.02, 1.98, 41.81], [-4.16, 6.11, 41.81], [-4.16, 10.26, 41.8], [-0.01, 8.06, 40.37], [-0.01, 4.18, 40.35], [-4.3, 8.18, 40.22], [-8.18, 8.18, 40.2], [-2.07, 8.13, 38.73], [2.04, 4.06, 38.77], [-2.09, 4.07, 38.75], [-6.06, 10.17, 37.33], [-2.14, 10.32, 37.26], [1.89, 6.13, 37.14], [-1.88, 6.05, 37.06], [0.05, 1.37, 36.13], [-4.1, 7.35, 36.44], [-4.1, 10.35, 35.51], [-4.09, 8.22, 33.96], [4.02, 4.17, 33.99]], "largest_force_eV_per_A": 0.116}, "notes_on_the_results": {"warnings": ["Alone, the slab of Ba₂ZnN₂ has states deep in its gap, as a face that isn't fully reconstructed does. Its bare levels, the dipole and the work may therefore be far from a real surface's, and so may the line-up where the crystals hardly bond.", "ZnAl₂Te₄'s bare levels, and so the dipole, are those of its partly filled plane, and may be far from a real surface's. So may the line-up, where the crystals hardly bond.", "The joined cell has next to no gap in r²SCAN, so the offsets depend on how the states there are filled.", "The joined cell has rearranged, moving an atom of Al in ZnAl₂Te₄ by 1.4 Å, and another search could end elsewhere.", "Relaxation hadn't settled in the joined cell (0.12 eV/Å)."]}, "run_times": ["structure search with the learned potential PET-MAD and D3 (122 atoms): 293 s on 16 vCPUs (AMD EPYC).", "r²SCAN+rVV10 potentials and edges of a bulk crystal in our DFT code, 2 runs (5 to 7 atoms): 5 to 11 s each on 16 vCPUs (AMD EPYC, Intel Xeon).", "HSE06 band edges of a bulk crystal in our DFT code, 2 runs (5 to 7 atoms): 9 s each on 16 vCPUs (AMD EPYC, Intel Xeon).", "r²SCAN+rVV10 relaxation of a slab in our DFT code, 4 runs (80 to 122 atoms): 1,007 to 6,662 s each on 16 vCPUs (Intel Xeon).", "r²SCAN+rVV10 single point of a slab in our DFT code, 2 runs (80 to 122 atoms): 368 to 2,977 s each on 16 vCPUs (Intel Xeon).", "r²SCAN+rVV10 relaxation of a slab in our DFT code (42 atoms): 88 s on 16 vCPUs (Intel Xeon).", "r²SCAN+rVV10 single point of a slab in our DFT code (42 atoms): 20 s on 16 vCPUs (AMD EPYC)."]}